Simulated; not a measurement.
{"material": "Cmcm YGe(010) on Pnma BaCu₂S₂(100)", "family": "metals on semiconductors and insulators", "design": {"substrate": "BaCu2S2", "film": "YGe", "fit": 1}, "method": "One abrupt interface between two stoichiometric slabs in vacuum, at 0 K, with the film strained to the substrate. Indices are on the axes of each space group's standard setting. Each crystal was relaxed beforehand in r²SCAN+rVV10 in VASP. The learned potential PET-MAD ranked its faces and endings, and with D3 chose the arrangement, and but for magnetic metals and some other magnets set the film's thinning and inner displacements and each slab's far face, which DFT holds as they are. r²SCAN+rVV10 in our DFT code (PAW, 480 eV, dipole correction) relaxed up to 6 Å on each side of the interface, and the same atoms of each slab alone, for up to three pairs of endings. The values are those of the pair with the highest work of separation less the cost of its two cuts, which is the potential's less what the bare slabs gain in DFT. Band edges are those of the unstrained bulk crystals in HSE06, plus any spin–orbit shift from r²SCAN in VASP, lined up by the atoms' potentials in each slab's middle, and followed to the interface along any field there.", "check_against_measurements": {"summary": "The barriers were compared with published measurements on 249 pairs, whatever face was measured and with a pair's two barriers related by its measured gap, and were 0.45 eV off for electrons and 0.53 for holes (root mean square), with the largest misses on wide gaps. Their differences between two substrates under one metal beat predicting none, though for electrons only narrowly without the gaps of over 5 eV, but those between two metals on one substrate didn't: they were 0.44 eV off against 0.38, though 70% of those measured at 0.2 eV or more had the right sign. The works were compared with those of 62 pairs, mostly from liquid drops on ceramics or glass and then raised by 28% (the median by which the solid metals' calculated surface energies exceed their liquids' measured surface tensions), and were 0.76 J/m² too high on average, most of all on nitrides, SiC and diamond, and their differences were worse than predicting none (1.04 against 0.54 J/m²). The dipole is unchecked. Where two metals' barriers were calculated to differ by 0.65 eV or more, the measured difference was typically a third of that, so a ranking of metals is the calculation's, and may not hold in real contacts. The 25 electron barriers that were calculated at 0.6 eV or less, with 1.5 eV or more for holes, were 0.5 eV too low on average. About a fifth of the library was added after this comparison: most of its magnets, ordered alloys and semimetals, every crystal of over 24 atoms, and those with Pr, Nd or a noble gas. Eleven electron barriers with those metals, seven of them Cr's, were then 0.77 eV off, or 0.43 without Cr on BN, which was 2.2 eV too low. Three more were stopped unfinished.", "properties": {"electron barrier": {"bar": "missed, with an error in a change of substrate of 0.63 eV, against a bar of 0.40 and 1.31 for predicting no change", "least_change_taken_as_resolved": "0.65 eV"}, "hole barrier": {"bar": "missed, with an error in a change of substrate of 0.80 eV, against a bar of 0.40 and 1.71 for predicting no change", "least_change_taken_as_resolved": "0.8 eV"}}, "failed": {"a barrier's change between two metals on one substrate": "an error of 0.44 eV, against a bar of 0.40 and 0.38 for predicting no change", "work of separation": "an error in a change of 1.04 J/m², against a bar of 0.45 and 0.54 for predicting no change"}}, "known_limit": "Against measurements of liquid metals on crystals with a gap, this method's works of separation did worse than predicting no change. They are those of ideal, clean faces, and can be many times the measured ones, above all on diamond, SiC and nitrides.", "warnings": ["Nothing tests how far the two crystals would react in time, or whether this interface could be grown. Other faces, endings or oxygen contents can give very different values."], "caution": "Some of these results are doubtful; see the notes after them.", "substrate": {"formula": "BaCu2S2", "space_group": "Pnma", "lattice_lengths_A": [9.189, 4.003, 10.32], "face": "(100)", "cells_in_the_ending": 1, "outer_planes_before_relaxing": "Cu₂, S at 0.6 Å, S at 0.9 Å, Cu₂ at 1.4 Å", "on_the_relaxed_bare_face": "each element's outermost atom lies at a depth of 0.0 Å for Cu, 0.2 Å for S and 2.7 Å for Ba", "hse06_gap_eV": 2.03, "r2scan_rvv10_gap_without_spin_orbit_coupling_eV": 1.29, "spin_orbit_coupling_included": true, "bare_ionisation_energy_eV": 5.65, "bare_electron_affinity_eV": 3.62}, "film": {"formula": "YGe", "space_group": "Cmcm", "lattice_lengths_A": [4.276, 10.685, 3.942], "face": "(010)", "cells_in_the_ending": 1, "outer_planes_before_relaxing": "Y, Ge at 0.6 Å, Ge at 2.4 Å, Y at 3.0 Å", "on_the_relaxed_bare_face": "each element's outermost atom lies at a depth of 0.0 Å for Y and 0.4 Å for Ge", "note": "The lattice lengths are the unstrained crystal's, and the bare levels the strained film's.", "bare_work_function_eV": 2.54}, "fit": "5 cells of YGe(010) on 2 of BaCu₂S₂(100), with [001] along [010], in 82.6 Å² and 160 atoms; the film is strained by +1.5% and −3.5% in the plane and +0.7% along its normal", "values": {"electron_barrier_eV": 0.23, "hole_barrier_eV": 1.81, "work_of_separation_J_per_m2": 2.0, "shortest_distance_across_A": 2.33, "interface_dipole_eV": -1.3}, "standard_errors": {}, "definitions": {"electron_barrier_eV": "The substrate's conduction edge less the Fermi level.", "hole_barrier_eV": "The Fermi level less the substrate's valence edge.", "work_of_separation_J_per_m2": "The energy to part the interface into two relaxed slabs, with the film still strained.", "shortest_distance_across_A": "The shortest distance between an atom of the substrate and one of the film.", "interface_dipole_eV": "How far joining raises the film's levels against the substrate's, from where a common vacuum level puts them."}, "search": ["the learned potential PET-MAD, with D3's dispersion, relaxed 48 placings of 6 pairs of endings, and has a work of separation of 2.17 J/m² for this one", "BaCu₂S₂ ends, before relaxing and in one cell of its face, in Cu₂, S at 0.6 Å, S at 0.9 Å, Cu₂ at 1.4 Å", "YGe ends, before relaxing and in one cell of its face, in Y, Ge at 0.6 Å, Ge at 2.4 Å, Y at 3.0 Å"], "other_endings": ["in the same DFT with YGe ending in Ge, Y at 0.6 Å, Y at 3.0 Å, which ranks 0.34 J/m² behind: electron barrier 1.13 eV, hole barrier 0.90 eV, dipole −0.36 eV and work of separation 1.72 J/m², with a bare work function of 4.39 eV for YGe and Ge–Cu nearest across (its joined cell's furthest atom, of Cu, moved 1.65 Å; less sure, for a rearranged joined cell and the start of a reaction or of mixing)", "in the same DFT with BaCu₂S₂ ending in Ba, S at 0.8 Å, Cu₂ at 1.6 Å, S at 2.0 Å (the cut goes through a plane of Ba₂, and leaves it partly filled, with Ba), which ranks 0.68 J/m² behind: electron barrier 1.16 eV, hole barrier 0.87 eV, dipole −0.04 eV and work of separation 1.33 J/m², with a bare ionisation energy of 3.46 eV for BaCu₂S₂ and Ge–Cu nearest across (its joined cell's furthest atom, of Cu, moved 3.21 Å; less sure, for a rearranged joined cell)"], "bonding": "shortest distance across 2.33 Å (Ge–Cu, the film's atom first); contacts within 1.17 times their covalent radii and 0.7 Å of both atoms' shortest: Ge–Cu 4.8 per nm² at 2.33–2.39 Å, Y–S 8.5 per nm² at 2.62–3.25 Å, Y–Cu 6.1 per nm² at 2.91–3.05 Å", "structure": {"cell_A": [[4.003, 0.0, 0.0], [0.0, 20.641, 0.0], [0.0, 0.0, 51.2]], "symbols": "S Ba Ba S Cu Cu S S Cu Cu S Ba Ba S Cu Cu S S Cu Cu S Ba Ba S Cu Cu S S Cu Cu S Ba Ba S Cu Cu S S Cu Cu S Ba Ba S Cu Cu S S Cu Cu S Ba Ba S Cu Cu S S Cu Cu S Ba Ba S Cu Cu S S Cu Cu S Ba Ba S Cu Cu S S Cu Cu S Ba Ba S Cu Cu S S Cu Cu S Ba Ba S Cu Cu S S Cu Cu Y Ge Ge Y Y Ge Ge Y Y Ge Ge Y Y Ge Ge Y Y Ge Ge Y Y Ge Ge Y Y Ge Ge Y Y Ge Ge Y Y Ge Ge Y Y Ge Ge Y Y Ge Ge Y Y Ge Ge Y Y Ge Ge Y Y Ge Ge Y Y Ge Ge Y", "substrate_atoms": 100, "positions_from_the_learned_potential_A": [[3.0, 4.75, 6.83], [1.0, 6.8, 7.53], [3.0, 1.93, 7.85], [1.0, 9.92, 8.39], [2.99, 4.75, 9.15], [3.0, 9.12, 9.29], [1.0, 3.42, 9.83], [3.0, 6.9, 10.1], [1.0, 1.11, 10.44], [0.99, 5.64, 10.71], [3.0, 0.4, 11.37], [1.0, 8.5, 12.11], [3.0, 3.33, 12.31], [1.0, 5.58, 13.07], [3.0, 0.45, 13.76], [3.0, 6.32, 14.0], [1.0, 1.73, 14.34], [3.0, 8.59, 14.69], [1.0, 4.0, 15.03], [1.0, 9.87, 15.27], [3.0, 4.74, 15.96], [1.0, 6.99, 16.72], [3.0, 1.83, 16.9], [1.0, 9.9, 17.66], [3.0, 4.71, 18.35], [3.0, 9.16, 18.6], [1.0, 3.43, 18.93], [3.0, 6.89, 19.29], [1.0, 1.16, 19.62], [1.0, 5.61, 19.86], [3.0, 0.42, 20.55], [1.0, 8.49, 21.32], [3.0, 3.33, 21.5], [1.0, 5.58, 22.26], [3.0, 0.45, 22.95], [3.0, 6.32, 23.19], [1.0, 1.73, 23.52], [3.0, 8.59, 23.88], [1.01, 3.9, 24.3], [1.0, 9.84, 24.36], [3.01, 4.65, 25.13], [1.02, 6.97, 25.76], [2.97, 1.74, 26.24], [1.01, 9.84, 26.77], [3.04, 4.83, 27.42], [3.01, 9.49, 27.88], [1.04, 3.9, 28.21], [3.05, 7.1, 28.21], [1.04, 1.89, 29.19], [1.05, 6.31, 29.13], [3.0, 15.07, 6.83], [1.0, 17.12, 7.53], [3.0, 12.25, 7.85], [1.0, 20.24, 8.39], [2.99, 15.07, 9.15], [3.0, 19.44, 9.29], [1.0, 13.74, 9.83], [3.0, 17.22, 10.1], [1.0, 11.43, 10.44], [0.99, 15.96, 10.71], [3.0, 10.72, 11.37], [1.0, 18.82, 12.11], [3.0, 13.66, 12.31], [1.0, 15.9, 13.07], [3.0, 10.77, 13.76], [3.0, 16.64, 14.0], [1.0, 12.05, 14.34], [3.0, 18.91, 14.69], [1.0, 14.32, 15.03], [1.0, 20.19, 15.27], [3.0, 15.06, 15.96], [1.0, 17.31, 16.72], [3.0, 12.15, 16.9], [1.0, 20.22, 17.66], [3.0, 15.03, 18.35], [3.0, 19.48, 18.6], [1.0, 13.75, 18.93], [3.0, 17.21, 19.29], [1.0, 11.48, 19.62], [1.0, 15.93, 19.86], [3.0, 10.74, 20.55], [1.0, 18.82, 21.32], [3.0, 13.66, 21.5], [1.0, 15.9, 22.26], [3.0, 10.77, 22.95], [3.0, 16.64, 23.19], [1.0, 12.05, 23.52], [3.0, 18.91, 23.88], [1.01, 14.29, 24.26], [1.0, 20.15, 24.14], [3.02, 15.02, 25.21], [0.96, 17.32, 25.85], [2.98, 12.07, 26.0], [0.9, 20.5, 28.08], [3.49, 14.89, 27.56], [2.88, 19.25, 28.25], [0.93, 13.16, 28.21], [2.78, 16.97, 28.21], [1.01, 10.61, 28.95], [1.48, 15.16, 29.12], [1.11, 12.62, 44.37], [3.11, 10.56, 43.91], [1.12, 10.56, 42.04], [3.12, 12.62, 41.46], [1.12, 10.55, 39.07], [3.12, 8.49, 38.48], [1.12, 12.62, 36.68], [3.12, 10.55, 36.08], [1.11, 8.5, 33.67], [3.12, 10.58, 33.05], [1.1, 10.56, 31.31], [3.1, 12.69, 30.33], [1.11, 8.49, 44.37], [3.11, 6.43, 43.91], [1.12, 6.43, 42.04], [3.12, 8.49, 41.46], [1.12, 6.43, 39.07], [3.12, 4.36, 38.48], [1.12, 8.49, 36.68], [3.12, 6.43, 36.08], [1.12, 4.33, 33.71], [3.12, 6.4, 33.12], [1.1, 6.33, 31.5], [3.1, 8.43, 30.62], [1.11, 4.37, 44.37], [3.11, 2.3, 43.91], [1.12, 2.3, 42.04], [3.12, 4.36, 41.46], [1.12, 2.3, 39.07], [3.12, 0.23, 38.48], [1.12, 4.36, 36.68], [3.12, 2.3, 36.08], [1.13, 0.23, 33.75], [3.12, 2.27, 33.16], [1.12, 2.26, 31.51], [3.09, 4.21, 30.45], [1.11, 0.24, 44.37], [3.11, 18.81, 43.91], [1.12, 18.81, 42.04], [3.12, 0.23, 41.46], [1.12, 18.81, 39.07], [3.12, 16.75, 38.48], [1.12, 0.23, 36.68], [3.12, 18.81, 36.08], [1.14, 16.76, 33.76], [3.13, 18.83, 33.16], [1.17, 18.85, 31.42], [3.14, 0.22, 30.66], [1.11, 16.75, 44.37], [3.11, 14.68, 43.91], [1.12, 14.68, 42.04], [3.12, 16.75, 41.46], [1.12, 14.68, 39.07], [3.12, 12.62, 38.48], [1.12, 16.75, 36.68], [3.12, 14.68, 36.08], [1.12, 12.62, 33.64], [3.12, 14.71, 33.15], [1.17, 14.72, 31.46], [3.2, 16.82, 30.79]], "relaxed_positions_A": [[3.0, 4.75, 6.83], [1.0, 6.8, 7.53], [3.0, 1.93, 7.85], [1.0, 9.92, 8.39], [2.99, 4.75, 9.15], [3.0, 9.12, 9.29], [1.0, 3.42, 9.83], [3.0, 6.9, 10.1], [1.0, 1.11, 10.44], [0.99, 5.64, 10.71], [3.0, 0.4, 11.37], [1.0, 8.5, 12.11], [3.0, 3.33, 12.31], [1.0, 5.58, 13.07], [3.0, 0.45, 13.76], [3.0, 6.32, 14.0], [1.0, 1.73, 14.34], [3.0, 8.59, 14.69], [1.0, 4.0, 15.03], [1.0, 9.87, 15.27], [3.0, 4.74, 15.96], [1.0, 6.99, 16.72], [3.0, 1.83, 16.9], [1.0, 9.9, 17.66], [3.0, 4.71, 18.35], [3.0, 9.16, 18.6], [1.0, 3.43, 18.93], [3.0, 6.89, 19.29], [1.0, 1.16, 19.62], [1.0, 5.61, 19.86], [3.0, 0.42, 20.55], [1.0, 8.49, 21.32], [3.0, 3.33, 21.5], [1.0, 5.58, 22.26], [3.0, 0.45, 22.95], [3.0, 6.32, 23.19], [1.0, 1.73, 23.52], [3.0, 8.59, 23.88], [1.01, 3.91, 24.29], [0.99, 9.86, 24.38], [3.01, 4.66, 25.09], [1.02, 6.98, 25.8], [2.99, 1.78, 26.42], [0.99, 9.84, 26.75], [3.01, 4.86, 27.45], [2.99, 9.51, 27.93], [1.02, 3.86, 28.16], [3.05, 7.09, 28.21], [1.05, 1.85, 29.17], [1.05, 6.55, 29.19], [3.0, 15.07, 6.83], [1.0, 17.12, 7.53], [3.0, 12.25, 7.85], [1.0, 20.24, 8.39], [2.99, 15.07, 9.15], [3.0, 19.44, 9.29], [1.0, 13.74, 9.83], [3.0, 17.22, 10.1], [1.0, 11.43, 10.44], [0.99, 15.96, 10.71], [3.0, 10.72, 11.37], [1.0, 18.82, 12.11], [3.0, 13.66, 12.31], [1.0, 15.9, 13.07], [3.0, 10.77, 13.76], [3.0, 16.64, 14.0], [1.0, 12.05, 14.34], [3.0, 18.91, 14.69], [1.0, 14.32, 15.03], [1.0, 20.19, 15.27], [3.0, 15.06, 15.96], [1.0, 17.31, 16.72], [3.0, 12.15, 16.9], [1.0, 20.22, 17.66], [3.0, 15.03, 18.35], [3.0, 19.48, 18.6], [1.0, 13.75, 18.93], [3.0, 17.21, 19.29], [1.0, 11.48, 19.62], [1.0, 15.93, 19.86], [3.0, 10.74, 20.55], [1.0, 18.82, 21.32], [3.0, 13.66, 21.5], [1.0, 15.9, 22.26], [3.0, 10.77, 22.95], [3.0, 16.64, 23.19], [1.0, 12.05, 23.52], [3.0, 18.91, 23.88], [1.02, 14.29, 24.28], [1.0, 20.16, 24.12], [3.03, 15.05, 25.19], [0.96, 17.36, 25.95], [2.96, 12.07, 26.1], [0.94, 20.46, 28.05], [3.54, 14.88, 27.66], [2.92, 19.25, 28.32], [0.91, 13.11, 28.26], [2.83, 16.96, 28.23], [0.98, 10.4, 29.07], [1.55, 15.09, 29.14], [1.11, 12.61, 44.4], [3.11, 10.55, 43.94], [1.11, 10.55, 42.08], [3.12, 12.61, 41.49], [1.12, 10.54, 39.11], [3.12, 8.48, 38.52], [1.12, 12.61, 36.71], [3.12, 10.54, 36.12], [1.11, 8.5, 33.75], [3.12, 10.56, 33.15], [1.09, 10.58, 31.41], [3.1, 12.66, 30.4], [1.11, 8.48, 44.4], [3.11, 6.42, 43.94], [1.11, 6.42, 42.08], [3.12, 8.48, 41.49], [1.12, 6.42, 39.11], [3.12, 4.35, 38.52], [1.12, 8.48, 36.71], [3.12, 6.42, 36.12], [1.12, 4.31, 33.73], [3.11, 6.41, 33.15], [1.09, 6.32, 31.51], [3.09, 8.48, 30.67], [1.11, 4.36, 44.4], [3.11, 2.29, 43.94], [1.11, 2.29, 42.08], [3.12, 4.35, 41.49], [1.12, 2.29, 39.11], [3.12, 0.22, 38.52], [1.12, 4.35, 36.71], [3.12, 2.29, 36.12], [1.13, 0.22, 33.79], [3.13, 2.24, 33.2], [1.12, 2.25, 31.49], [3.11, 4.2, 30.42], [1.11, 0.23, 44.4], [3.11, 18.8, 43.94], [1.11, 18.8, 42.08], [3.12, 0.22, 41.49], [1.12, 18.8, 39.11], [3.12, 16.74, 38.52], [1.12, 0.22, 36.71], [3.12, 18.8, 36.12], [1.13, 16.76, 33.79], [3.13, 18.82, 33.2], [1.17, 18.83, 31.42], [3.15, 0.2, 30.74], [1.11, 16.74, 44.4], [3.11, 14.67, 43.94], [1.11, 14.67, 42.08], [3.12, 16.74, 41.49], [1.12, 14.67, 39.11], [3.12, 12.61, 38.52], [1.12, 16.74, 36.71], [3.12, 14.67, 36.12], [1.12, 12.62, 33.7], [3.11, 14.7, 33.19], [1.18, 14.71, 31.47], [3.19, 16.82, 30.82]], "largest_force_eV_per_A": 0.076}, "notes_on_the_results": {"warnings": ["The joined cell has rearranged, moving an atom of S in BaCu₂S₂ by 1.2 Å, and another search could end elsewhere."]}, "run_times": ["structure search with the learned potential PET-MAD and D3 (160 atoms): 439 s on 16 vCPUs (AMD EPYC).", "r²SCAN+rVV10 potentials and edges of a bulk crystal in our DFT code (20 atoms): 8 s on 16 vCPUs (AMD EPYC).", "HSE06 band edges of a bulk crystal in our DFT code (20 atoms): 9 s on 60 vCPUs (AMD EPYC).", "r²SCAN+rVV10 relaxation of a slab in our DFT code, 5 runs (60 to 160 atoms): 498 to 11,117 s each on 16 vCPUs (Intel Xeon).", "r²SCAN+rVV10 single point of a slab in our DFT code, 2 runs (160 atoms): 330 to 543 s each on 60 vCPUs (AMD EPYC, Intel Xeon).", "r²SCAN+rVV10 relaxation of a slab in our DFT code, 4 runs (60 to 160 atoms): 85 to 2,239 s each on 16 vCPUs (Intel Xeon).", "r²SCAN+rVV10 single point of a slab in our DFT code, 3 runs (60 to 100 atoms): 124 to 363 s each on 16 vCPUs (Intel Xeon).", "r²SCAN+rVV10 single point of a slab in our DFT code (60 atoms): 241 s on 16 vCPUs (Intel Xeon).", "r²SCAN+rVV10 single point of a slab in our DFT code (160 atoms): 1,805 s on 60 vCPUs (Intel Xeon)."]}